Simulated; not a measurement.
{"series": "Thermal ALD on Cu(111) with O3", "what_changes": "the metal's precursor", "about": "These values are gathered from the members' own records, and the series may have further members that aren't given here. A pair of members is compared in the methods that have both. The methods disagree on it if two put it in opposite orders, each by more than any stated margin, and it's otherwise too close to tell if one is within that margin. Signs are counted likewise. A percentage is null where the mean size is within the margin. Agreement between methods doesn't show that they're right.", "quantities": [{"quantity": "the lowest temperature at which the film grows, limited or not, in K", "methods_and_checks": ["Our own mean-field simulations of thermal ALD on one face of the film, every 25 °C from 50 to 650 °C, with rate constants from plane-wave DFT: rev-vdW-DF2's structures and vibrations, and each functional's single points. Doses are 10 Pa of the precursor for 2 s and 100 Pa of each co-reactant for 10 s. optB88-vdW is close kin to rev-vdW-DF2, and RPBE has no dispersion, which can give a molecule a false barrier to landing. The model has only the film's own surface and buries free carbon only where a quantity says so, so it can miss the decomposition that ends a real window. It assumes that by-products never return, so that an uphill cycle can run, that a dose of Si or B limits itself, and that just one layer of a compound film can react in a cycle, and mixes freely. It also assumes that H and a co-reactant's own species don't crowd the precursor's, though in DFT's layers they do. Many windows rest on that, so a note gives rev-vdW-DF2's value with shared crowding where it differs. Each cycle has its own list of steps, whose choice can change a carbon-bearing precursor's growth hundreds of times, and decide whether there is any. A full layer can jam, since a step's products need their whole size in it, which can give a false lack of growth. Growth can be very sensitive to those sizes: making one residue 7% smaller cut one cycle's a hundredfold, and giving fragments that differ only in H their own sizes, in place of one, moved some onsets by over 200 K, in several functionals alike. Growth counts as the film's where it's near its composition, the precursor doesn't go on depositing with its residues, and no one foreign solid stays favoured, with over one atom a nm² of its foreign elements on the face, through all the doses (in unlimited growth, the precursor's) of the last cycle, or of most of the last ones where they swing. One usually is after some dose, so a real film may be impure. Growth doesn't count as self-limited where a longer dose of the precursor, or of a co-reactant with Al or Zn, was found to raise the deposit steeply, to several layers. All four functionals put every checked deposition from a halide, a carbonyl or RuO4 too far uphill, by about half of its enthalpy's mean size, so a lack of growth, or etching, may be false even where they agree. This model missed our pass mark against published processes (70% of each outcome right, and temperatures within 50 K, better than guessing their median and 75% in order). So did an earlier version, whose cases guided its changes. It ran at its own doses, on flat faces, and is fitted to no case, but wasn't built blind to any. Growth counted, self-limited or not, at any temperature that the paper tried, unless one foreign solid stayed favoured. The figures are rev-vdW-DF2's. Its new cases are too few for a pass. Of 6 processes that grew the metal, it grew it in 3, but all of those are just old cases with one more dose. In 6 that grew an oxide or a nitride, it grew no metal, but nothing else either. For 7 precursors, its temperatures of decomposition were a mean 219 K from the published ones (42% of the absolute temperature; +162 K with its sign), or 120 K (23%; +40 K) if their carbon can become graphite, against 85 K for guessing their median. Many of the published ones are only upper bounds, and one is disputed. On the old cases, which are no test of the changes, it grew the metal in 19 of the 24 that did (RPBE in 4, and rev-vdW-DF2 in 2 if every adsorbate crowds every other), and wrongly in 3 of the 11 that didn't. It was off by 78 K (16%; +58 K) in 18 lowest reported temperatures of growth, against 47 K for guessing, and by 267 K (50%; +255 K) in 8 of decomposition, or 126 K (24%; +37 K) with graphite, against 86 K. Temperatures outside 50 to 650 °C count as those ends, and without graphite 9 of the 15 precursors didn't decompose below 650 °C. Most of the processes that grew the metal burn the ligands of Ru, Rh or Ir, and none confirms the model's growth from a chloride, or of a silicide or an aluminide. The model also missed our pass mark on published processes for Co, Cu, Ni, Pt, W and four nitrides, with no silicide or aluminide among them. They were listed beforehand, but the model was then changed after runs on closely related cycles, and a few weren't calculated. In rev-vdW-DF2 it grew the metal in 13 of 15 that did (7 if every adsorbate crowds every other, and 4 in RPBE), though two of those were only a Cu precursor's own decomposition. The count stayed at 13 until more of nitrogen's steps were added, which made it 14, but that came after these results had been seen, so the gain is no test. It grew the metal in just 2 of 12 more that had been set aside as poorer tests. It grew a conducting nitride in 2 of 10 that did, and only from 450 °C. Of 28 that gave an oxide, another nitride or nothing, it wrongly grew the conductor in 11 (4 with that crowding), and nothing in 14. With O₂ or O₃ as the only co-reactant, all 12 processes of Co, Cu, Ni and W really gave oxides, but it gave the metal in 7. It was off by a mean 122 K (23% of the absolute temperature; +89 K with its sign) in 11 lowest reported temperatures of growth, most of all on the nitrides, against 79 K for guessing their median. In 11 temperatures of decomposition, many only bounds and none on Cu or Ni, it was off by 264 K (51%; +264 K), or 135 K (26%; +84 K) with graphite, against 66 K. Those figures count as 650 °C the 2 that didn't grow below that, and the 7 that didn't decompose (1 with graphite)."], "members": [{"member": "Cu(P(CH3)3)(acac)", "note": "None up to 923 K in RPBE. With shared crowding, none. The cycles already deposit from 323 K in rev-vdW-DF2 (solid C), 323 K in r²SCAN+rVV10 (solid CuO) and 323 K in optB88-vdW (solid C), and only the favouring of that solid keeps this from counting. How much of it would form wasn't calculated. With O2 or O3 alone, all 12 checked published processes of Co, Cu, Ni and W gave oxides, which can't grow in these cycles, so the growth of metallic Cu is probably false. At 200 °C in r²SCAN+rVV10 the deposit rises in step with the precursor's dose, though the precursor alone deposits almost nothing. That run has only the shared steps, and may crowd the precursor's own O, N or Si differently, so either result may be false. The precursor's carbon has no sink in the model's main runs, so any that stays shuts the face, and limits the growth by assumption. A lack of deposition by the precursor alone, or a window's upper end, is therefore no sign that it's stable. In the other limit, if its carbon can also become graphite with no barrier, which may be too easy, the precursor alone first goes on depositing at 50 °C in rev-vdW-DF2. Only bare C atoms and chains become graphite, so any other fragments can jam the face, and delay that by over 100 K. CuO leaves as fast as its vapour pressure in the model allows at 600 to 650 °C in RPBE. That rate is an upper bound, and the pressure can be several powers of ten off, so any etching, onset or end of growth there is unsure. Near or below the simulated amounts of O*, DFT's layers rebuild the face or react, so their saturation is unsure, and a real face may go on reacting.", "rev-vdW-DF2": 398.0, "r²SCAN+rVV10": 398.0, "optB88-vdW": 423.0}, {"member": "Cu(P(CH3)3)Cp", "note": "None up to 923 K in RPBE. With shared crowding, 698 K. The cycles already deposit from 398 K in rev-vdW-DF2 (solid C), 423 K in r²SCAN+rVV10 (solid C) and 398 K in optB88-vdW (solid C), and only the favouring of that solid keeps this from counting. How much of it would form wasn't calculated. At 300 °C rev-vdW-DF2 favours solid C after Cu(P(CH3)3)Cp, by 1.86 eV an atom; and CuO after O3, by 0.81 eV an atom. The model keeps such atoms on top, for another dose to remove, so a real film may be less pure, or that solid. With O2 or O3 alone, all 12 checked published processes of Co, Cu, Ni and W gave oxides, which can't grow in these cycles, so the growth of metallic Cu is probably false. As the precursor lands, a ligand already lets go of much of its hold on the metal, so its binding includes that, and its first barriers aren't those of the whole molecule. Whether a search finds such a form is partly chance, and can make similar precursors' binding differ by over 2 eV. The precursor's carbon has no sink in the model's main runs, so any that stays shuts the face, and limits the growth by assumption. A lack of deposition by the precursor alone, or a window's upper end, is therefore no sign that it's stable. In the other limit, if its carbon can also become graphite with no barrier, which may be too easy, the precursor alone first goes on depositing at 400 °C in rev-vdW-DF2. Only bare C atoms and chains become graphite, so any other fragments can jam the face, and delay that by over 100 K. CuO leaves as fast as its vapour pressure in the model allows at 600 to 650 °C in RPBE. That rate is an upper bound, and the pressure can be several powers of ten off, so any etching, onset or end of growth there is unsure. Near or below the simulated amounts of O*, DFT's layers rebuild the face or react, so their saturation is unsure, and a real face may go on reacting.", "rev-vdW-DF2": 473.0, "r²SCAN+rVV10": 498.0, "optB88-vdW": 473.0}, {"member": "Cu(acac)2", "note": "None up to 923 K in RPBE. Perhaps lower in optB88-vdW. With shared crowding, 523 K. At 200 °C rev-vdW-DF2 favours solid C after Cu(acac)2, by 1.34 eV an atom; and CuO after O3, by 0.89 eV an atom. The model keeps such atoms on top, for another dose to remove, so a real film may be less pure, or that solid. With O2 or O3 alone, all 12 checked published processes of Co, Cu, Ni and W gave oxides, which can't grow in these cycles, so the growth of metallic Cu is probably false. At 275 to 325 °C in rev-vdW-DF2; 300 to 350 °C in r²SCAN+rVV10; 325 to 350 °C in optB88-vdW the deposit rises in step with the precursor's dose, though the precursor alone deposits almost nothing. That run has only the shared steps, and may crowd the precursor's own O, N or Si differently, so either result may be false. As the precursor lands, a ligand already lets go of much of its hold on the metal, so its binding includes that, and its first barriers aren't those of the whole molecule. Whether a search finds such a form is partly chance, and can make similar precursors' binding differ by over 2 eV. The precursor's carbon has no sink in the model's main runs, so any that stays shuts the face, and limits the growth by assumption. A lack of deposition by the precursor alone, or a window's upper end, is therefore no sign that it's stable. In the other limit, if its carbon can also become graphite with no barrier, which may be too easy, the precursor alone first goes on depositing at 450 °C in rev-vdW-DF2. Only bare C atoms and chains become graphite, so any other fragments can jam the face, and delay that by over 100 K. CuO leaves as fast as its vapour pressure in the model allows at 600 to 650 °C in RPBE. That rate is an upper bound, and the pressure can be several powers of ten off, so any etching, onset or end of growth there is unsure. Near or below the simulated amounts of O*, DFT's layers rebuild the face or react, so their saturation is unsure, and a real face may go on reacting.", "rev-vdW-DF2": 348.0, "r²SCAN+rVV10": 398.0, "optB88-vdW": 323.0}, {"member": "Cu(dmap)2", "note": "None up to 923 K in RPBE. With shared crowding, 698 K. The cycles already deposit from 473 K in r²SCAN+rVV10 (solid C), and only the favouring of that solid keeps this from counting. How much of it would form wasn't calculated. At 125 °C rev-vdW-DF2 favours solid CuO after O3, by 0.95 eV an atom. The model keeps such atoms on top, for another dose to remove, so a real film may be less pure, or that solid. Published ALD with this precursor runs at 80 to 175 °C, so any deposition by itself there, and the unlimited growth that follows from it, are probably false. With O2 or O3 alone, all 12 checked published processes of Co, Cu, Ni and W gave oxides, which can't grow in these cycles, so the growth of metallic Cu is probably false. As the precursor lands, a ligand already lets go of much of its hold on the metal, so its binding includes that, and its first barriers aren't those of the whole molecule. Whether a search finds such a form is partly chance, and can make similar precursors' binding differ by over 2 eV. The precursor's carbon has no sink in the model's main runs, so any that stays shuts the face, and limits the growth by assumption. A lack of deposition by the precursor alone, or a window's upper end, is therefore no sign that it's stable. In the other limit, if its carbon can also become graphite with no barrier, which may be too easy, the precursor alone first goes on depositing at 50 °C in rev-vdW-DF2. Only bare C atoms and chains become graphite, so any other fragments can jam the face, and delay that by over 100 K. CuO leaves as fast as its vapour pressure in the model allows at 600 to 650 °C in RPBE. That rate is an upper bound, and the pressure can be several powers of ten off, so any etching, onset or end of growth there is unsure. Near or below the simulated amounts of O*, DFT's layers rebuild the face or react, so their saturation is unsure, and a real face may go on reacting.", "rev-vdW-DF2": 398.0, "r²SCAN+rVV10": 498.0, "optB88-vdW": 423.0}, {"member": "Cu(hfac)(cod)", "note": "None up to 923 K in r²SCAN+rVV10 and RPBE. With shared crowding, 823 K. At 625 °C rev-vdW-DF2 favours solid C after Cu(hfac)(cod), by 1.43 eV an atom; and CuO after O3, by 0.52 eV an atom. The model keeps such atoms on top, for another dose to remove, so a real film may be less pure, or that solid. With O2 or O3 alone, all 12 checked published processes of Co, Cu, Ni and W gave oxides, which can't grow in these cycles, so the growth of metallic Cu is probably false. As the precursor lands, a ligand already lets go of much of its hold on the metal, so its binding includes that, and its first barriers aren't those of the whole molecule. Whether a search finds such a form is partly chance, and can make similar precursors' binding differ by over 2 eV. The precursor's carbon has no sink in the model's main runs, so any that stays shuts the face, and limits the growth by assumption. A lack of deposition by the precursor alone, or a window's upper end, is therefore no sign that it's stable. In the other limit, if its carbon can also become graphite with no barrier, which may be too easy, the precursor alone first goes on depositing at 50 °C in rev-vdW-DF2. Only bare C atoms and chains become graphite, so any other fragments can jam the face, and delay that by over 100 K. CuO leaves as fast as its vapour pressure in the model allows at 600 to 650 °C in RPBE. That rate is an upper bound, and the pressure can be several powers of ten off, so any etching, onset or end of growth there is unsure. Near or below the simulated amounts of O*, DFT's layers rebuild the face or react, so their saturation is unsure, and a real face may go on reacting.", "rev-vdW-DF2": 898.0, "optB88-vdW": 923.0}, {"member": "Cu(hfac)(vtms)", "note": "None up to 923 K in r²SCAN+rVV10 and RPBE. With shared crowding, 823 K. At 625 °C rev-vdW-DF2 favours solid C after Cu(hfac)(vtms), by 1.35 eV an atom; and CuO after O3, by 0.52 eV an atom. The model keeps such atoms on top, for another dose to remove, so a real film may be less pure, or that solid. With O2 or O3 alone, all 12 checked published processes of Co, Cu, Ni and W gave oxides, which can't grow in these cycles, so the growth of metallic Cu is probably false. The precursor's carbon has no sink in the model's main runs, so any that stays shuts the face, and limits the growth by assumption. A lack of deposition by the precursor alone, or a window's upper end, is therefore no sign that it's stable. In the other limit, if its carbon can also become graphite with no barrier, which may be too easy, the precursor alone still stops up to 650 °C in rev-vdW-DF2. Other residues, or fragments that don't reach bare C, can still shut the face, so that is no sign of stability either. CuO leaves as fast as its vapour pressure in the model allows at 600 to 650 °C in RPBE. That rate is an upper bound, and the pressure can be several powers of ten off, so any etching, onset or end of growth there is unsure. Near or below the simulated amounts of O*, DFT's layers rebuild the face or react, so their saturation is unsure, and a real face may go on reacting.", "rev-vdW-DF2": 898.0, "optB88-vdW": 923.0}, {"member": "Cu(hfac)2", "note": "None up to 923 K in r²SCAN+rVV10, optB88-vdW and RPBE. With shared crowding, 898 K. At 650 °C rev-vdW-DF2 favours solid C after Cu(hfac)2, by 1.21 eV an atom; and CuO after O3, by 0.49 eV an atom. The model keeps such atoms on top, for another dose to remove, so a real film may be less pure, or that solid. With O2 or O3 alone, all 12 checked published processes of Co, Cu, Ni and W gave oxides, which can't grow in these cycles, so the growth of metallic Cu is probably false. As the precursor lands, a ligand already lets go of much of its hold on the metal, so its binding includes that, and its first barriers aren't those of the whole molecule. Whether a search finds such a form is partly chance, and can make similar precursors' binding differ by over 2 eV. The precursor's carbon has no sink in the model's main runs, so any that stays shuts the face, and limits the growth by assumption. A lack of deposition by the precursor alone, or a window's upper end, is therefore no sign that it's stable. In the other limit, if its carbon can also become graphite with no barrier, which may be too easy, the precursor alone still stops up to 650 °C in rev-vdW-DF2. Other residues, or fragments that don't reach bare C, can still shut the face, so that is no sign of stability either. CuO leaves as fast as its vapour pressure in the model allows at 600 to 650 °C in RPBE. That rate is an upper bound, and the pressure can be several powers of ten off, so any etching, onset or end of growth there is unsure. Near or below the simulated amounts of O*, DFT's layers rebuild the face or react, so their saturation is unsure, and a real face may go on reacting.", "rev-vdW-DF2": 923.0}, {"member": "[Cu(Me-amd)]2", "note": "With shared crowding, 823 K. The cycles already deposit from 373 K in optB88-vdW (solid Cu2O), and only the favouring of that solid keeps this from counting. How much of it would form wasn't calculated. At 175 °C rev-vdW-DF2 favours solid CuO after O3, by 0.91 eV an atom. The model keeps such atoms on top, for another dose to remove, so a real film may be less pure, or that solid. With O2 or O3 alone, all 12 checked published processes of Co, Cu, Ni and W gave oxides, which can't grow in these cycles, so the growth of metallic Cu is probably false. As the precursor lands, a ligand already lets go of much of its hold on the metal, so its binding includes that, and its first barriers aren't those of the whole molecule. Whether a search finds such a form is partly chance, and can make similar precursors' binding differ by over 2 eV. The precursor's carbon has no sink in the model's main runs, so any that stays shuts the face, and limits the growth by assumption. A lack of deposition by the precursor alone, or a window's upper end, is therefore no sign that it's stable. In the other limit, if its carbon can also become graphite with no barrier, which may be too easy, the precursor alone first goes on depositing at 125 °C in rev-vdW-DF2. Only bare C atoms and chains become graphite, so any other fragments can jam the face, and delay that by over 100 K. CuO leaves as fast as its vapour pressure in the model allows at 600 to 650 °C in RPBE. That rate is an upper bound, and the pressure can be several powers of ten off, so any etching, onset or end of growth there is unsure. Near or below the simulated amounts of O*, DFT's layers rebuild the face or react, so their saturation is unsure, and a real face may go on reacting.", "rev-vdW-DF2": 448.0, "r²SCAN+rVV10": 548.0, "optB88-vdW": 398.0, "RPBE": 673.0}, {"member": "[Cu(iPr-amd)]2", "note": "None up to 923 K in RPBE. With shared crowding, none. The cycles already deposit from 448 K in rev-vdW-DF2 (solid C), 498 K in r²SCAN+rVV10 (solid C) and 448 K in optB88-vdW (solid C), and only the favouring of that solid keeps this from counting. How much of it would form wasn't calculated. With O2 or O3 alone, all 12 checked published processes of Co, Cu, Ni and W gave oxides, which can't grow in these cycles, so the growth of metallic Cu is probably false. As the precursor lands, a ligand already lets go of much of its hold on the metal, so its binding includes that, and its first barriers aren't those of the whole molecule. Whether a search finds such a form is partly chance, and can make similar precursors' binding differ by over 2 eV. The precursor's carbon has no sink in the model's main runs, so any that stays shuts the face, and limits the growth by assumption. A lack of deposition by the precursor alone, or a window's upper end, is therefore no sign that it's stable. In the other limit, if its carbon can also become graphite with no barrier, which may be too easy, the precursor alone first goes on depositing at 50 °C in rev-vdW-DF2. Only bare C atoms and chains become graphite, so any other fragments can jam the face, and delay that by over 100 K. CuO leaves as fast as its vapour pressure in the model allows at 600 to 650 °C in RPBE. That rate is an upper bound, and the pressure can be several powers of ten off, so any etching, onset or end of growth there is unsure. Near or below the simulated amounts of O*, DFT's layers rebuild the face or react, so their saturation is unsure, and a real face may go on reacting.", "rev-vdW-DF2": 473.0, "r²SCAN+rVV10": 548.0, "optB88-vdW": 498.0}], "agreement": {"margin": 25.0, "all methods but RPBE": {"on_each_member's_sign": {"agree": 8, "disagree": 0}, "on_each_pair's_order": {"agree": 19, "disagree": 1, "too_close_to_tell": 8}}, "all methods": {"on_each_member's_sign": {"agree": 8, "disagree": 0}, "on_each_pair's_order": {"agree": 19, "disagree": 1, "too_close_to_tell": 8}}, "optB88-vdW against rev-vdW-DF2": {"on_each_member's_sign": {"agree": 8, "disagree": 0}, "on_each_pair's_order": {"agree": 21, "disagree": 0, "too_close_to_tell": 7}, "mean_difference": 6.25, "mean_absolute_difference_as_percent_of_the_mean_size": 4.6, "mean_absolute_difference_in_changes_between_members_as_percent_of_their_mean_size": 12.9}, "r²SCAN+rVV10 against rev-vdW-DF2": {"on_each_member's_sign": {"agree": 6, "disagree": 0}, "on_each_pair's_order": {"agree": 9, "disagree": 0, "too_close_to_tell": 6}, "mean_difference": 58.3, "mean_absolute_difference_as_percent_of_the_mean_size": 13.8, "mean_absolute_difference_in_changes_between_members_as_percent_of_their_mean_size": 83.3}}}, {"quantity": "the lowest temperature at which the precursor by itself goes on depositing its metal, or a carbide, nitride, oxide or phosphide of it, in K", "methods_and_checks": ["Our own mean-field simulations of thermal ALD on one face of the film, every 25 °C from 50 to 650 °C, with rate constants from plane-wave DFT: rev-vdW-DF2's structures and vibrations, and each functional's single points. Doses are 10 Pa of the precursor for 2 s and 100 Pa of each co-reactant for 10 s. optB88-vdW is close kin to rev-vdW-DF2, and RPBE has no dispersion, which can give a molecule a false barrier to landing. The model has only the film's own surface and buries free carbon only where a quantity says so, so it can miss the decomposition that ends a real window. It assumes that by-products never return, so that an uphill cycle can run, that a dose of Si or B limits itself, and that just one layer of a compound film can react in a cycle, and mixes freely. It also assumes that H and a co-reactant's own species don't crowd the precursor's, though in DFT's layers they do. Many windows rest on that, so a note gives rev-vdW-DF2's value with shared crowding where it differs. Each cycle has its own list of steps, whose choice can change a carbon-bearing precursor's growth hundreds of times, and decide whether there is any. A full layer can jam, since a step's products need their whole size in it, which can give a false lack of growth. Growth can be very sensitive to those sizes: making one residue 7% smaller cut one cycle's a hundredfold, and giving fragments that differ only in H their own sizes, in place of one, moved some onsets by over 200 K, in several functionals alike. Growth counts as the film's where it's near its composition, the precursor doesn't go on depositing with its residues, and no one foreign solid stays favoured, with over one atom a nm² of its foreign elements on the face, through all the doses (in unlimited growth, the precursor's) of the last cycle, or of most of the last ones where they swing. One usually is after some dose, so a real film may be impure. Growth doesn't count as self-limited where a longer dose of the precursor, or of a co-reactant with Al or Zn, was found to raise the deposit steeply, to several layers. All four functionals put every checked deposition from a halide, a carbonyl or RuO4 too far uphill, by about half of its enthalpy's mean size, so a lack of growth, or etching, may be false even where they agree. This model missed our pass mark against published processes (70% of each outcome right, and temperatures within 50 K, better than guessing their median and 75% in order). So did an earlier version, whose cases guided its changes. It ran at its own doses, on flat faces, and is fitted to no case, but wasn't built blind to any. Growth counted, self-limited or not, at any temperature that the paper tried, unless one foreign solid stayed favoured. The figures are rev-vdW-DF2's. Its new cases are too few for a pass. Of 6 processes that grew the metal, it grew it in 3, but all of those are just old cases with one more dose. In 6 that grew an oxide or a nitride, it grew no metal, but nothing else either. For 7 precursors, its temperatures of decomposition were a mean 219 K from the published ones (42% of the absolute temperature; +162 K with its sign), or 120 K (23%; +40 K) if their carbon can become graphite, against 85 K for guessing their median. Many of the published ones are only upper bounds, and one is disputed. On the old cases, which are no test of the changes, it grew the metal in 19 of the 24 that did (RPBE in 4, and rev-vdW-DF2 in 2 if every adsorbate crowds every other), and wrongly in 3 of the 11 that didn't. It was off by 78 K (16%; +58 K) in 18 lowest reported temperatures of growth, against 47 K for guessing, and by 267 K (50%; +255 K) in 8 of decomposition, or 126 K (24%; +37 K) with graphite, against 86 K. Temperatures outside 50 to 650 °C count as those ends, and without graphite 9 of the 15 precursors didn't decompose below 650 °C. Most of the processes that grew the metal burn the ligands of Ru, Rh or Ir, and none confirms the model's growth from a chloride, or of a silicide or an aluminide. The model also missed our pass mark on published processes for Co, Cu, Ni, Pt, W and four nitrides, with no silicide or aluminide among them. They were listed beforehand, but the model was then changed after runs on closely related cycles, and a few weren't calculated. In rev-vdW-DF2 it grew the metal in 13 of 15 that did (7 if every adsorbate crowds every other, and 4 in RPBE), though two of those were only a Cu precursor's own decomposition. The count stayed at 13 until more of nitrogen's steps were added, which made it 14, but that came after these results had been seen, so the gain is no test. It grew the metal in just 2 of 12 more that had been set aside as poorer tests. It grew a conducting nitride in 2 of 10 that did, and only from 450 °C. Of 28 that gave an oxide, another nitride or nothing, it wrongly grew the conductor in 11 (4 with that crowding), and nothing in 14. With O₂ or O₃ as the only co-reactant, all 12 processes of Co, Cu, Ni and W really gave oxides, but it gave the metal in 7. It was off by a mean 122 K (23% of the absolute temperature; +89 K with its sign) in 11 lowest reported temperatures of growth, most of all on the nitrides, against 79 K for guessing their median. In 11 temperatures of decomposition, many only bounds and none on Cu or Ni, it was off by 264 K (51%; +264 K), or 135 K (26%; +84 K) with graphite, against 66 K. Those figures count as 650 °C the 2 that didn't grow below that, and the 7 that didn't decompose (1 with graphite)."], "members": [{"member": "Cu(P(CH3)3)(acac)", "note": "No temperature can be given in RPBE. Perhaps lower in rev-vdW-DF2, r²SCAN+rVV10 and optB88-vdW. At 200 °C in r²SCAN+rVV10 the deposit rises in step with the precursor's dose, though the precursor alone deposits almost nothing. That run has only the shared steps, and may crowd the precursor's own O, N or Si differently, so either result may be false. The precursor's carbon has no sink in the model's main runs, so any that stays shuts the face, and limits the growth by assumption. A lack of deposition by the precursor alone, or a window's upper end, is therefore no sign that it's stable. In the other limit, if its carbon can also become graphite with no barrier, which may be too easy, the precursor alone first goes on depositing at 50 °C in rev-vdW-DF2. Only bare C atoms and chains become graphite, so any other fragments can jam the face, and delay that by over 100 K. Near or below the simulated amounts of O*, DFT's layers rebuild the face or react, so their saturation is unsure, and a real face may go on reacting.", "rev-vdW-DF2": 323.0, "r²SCAN+rVV10": 323.0, "optB88-vdW": 323.0}, {"member": "Cu(P(CH3)3)Cp", "note": "No temperature can be given in rev-vdW-DF2, r²SCAN+rVV10, optB88-vdW and RPBE. As the precursor lands, a ligand already lets go of much of its hold on the metal, so its binding includes that, and its first barriers aren't those of the whole molecule. Whether a search finds such a form is partly chance, and can make similar precursors' binding differ by over 2 eV. The precursor's carbon has no sink in the model's main runs, so any that stays shuts the face, and limits the growth by assumption. A lack of deposition by the precursor alone, or a window's upper end, is therefore no sign that it's stable. In the other limit, if its carbon can also become graphite with no barrier, which may be too easy, the precursor alone first goes on depositing at 400 °C in rev-vdW-DF2. Only bare C atoms and chains become graphite, so any other fragments can jam the face, and delay that by over 100 K."}, {"member": "Cu(acac)2", "note": "No temperature can be given in RPBE. With shared crowding, none. At 275 to 325 °C in rev-vdW-DF2; 300 to 350 °C in r²SCAN+rVV10; 325 to 350 °C in optB88-vdW the deposit rises in step with the precursor's dose, though the precursor alone deposits almost nothing. That run has only the shared steps, and may crowd the precursor's own O, N or Si differently, so either result may be false. As the precursor lands, a ligand already lets go of much of its hold on the metal, so its binding includes that, and its first barriers aren't those of the whole molecule. Whether a search finds such a form is partly chance, and can make similar precursors' binding differ by over 2 eV. The precursor's carbon has no sink in the model's main runs, so any that stays shuts the face, and limits the growth by assumption. A lack of deposition by the precursor alone, or a window's upper end, is therefore no sign that it's stable. In the other limit, if its carbon can also become graphite with no barrier, which may be too easy, the precursor alone first goes on depositing at 450 °C in rev-vdW-DF2. Only bare C atoms and chains become graphite, so any other fragments can jam the face, and delay that by over 100 K. Near or below the simulated amounts of O*, DFT's layers rebuild the face or react, so their saturation is unsure, and a real face may go on reacting.", "rev-vdW-DF2": 923.0, "r²SCAN+rVV10": 923.0, "optB88-vdW": 923.0}, {"member": "Cu(dmap)2", "note": "No temperature can be given in RPBE. Perhaps lower in rev-vdW-DF2, r²SCAN+rVV10 and optB88-vdW. Published ALD with this precursor runs at 80 to 175 °C, so any deposition by itself there, and the unlimited growth that follows from it, are probably false. As the precursor lands, a ligand already lets go of much of its hold on the metal, so its binding includes that, and its first barriers aren't those of the whole molecule. Whether a search finds such a form is partly chance, and can make similar precursors' binding differ by over 2 eV. The precursor's carbon has no sink in the model's main runs, so any that stays shuts the face, and limits the growth by assumption. A lack of deposition by the precursor alone, or a window's upper end, is therefore no sign that it's stable. In the other limit, if its carbon can also become graphite with no barrier, which may be too easy, the precursor alone first goes on depositing at 50 °C in rev-vdW-DF2. Only bare C atoms and chains become graphite, so any other fragments can jam the face, and delay that by over 100 K. Near or below the simulated amounts of O*, DFT's layers rebuild the face or react, so their saturation is unsure, and a real face may go on reacting.", "rev-vdW-DF2": 323.0, "r²SCAN+rVV10": 323.0, "optB88-vdW": 323.0}, {"member": "Cu(hfac)(cod)", "note": "No temperature can be given in RPBE. Perhaps lower in rev-vdW-DF2, r²SCAN+rVV10 and optB88-vdW. As the precursor lands, a ligand already lets go of much of its hold on the metal, so its binding includes that, and its first barriers aren't those of the whole molecule. Whether a search finds such a form is partly chance, and can make similar precursors' binding differ by over 2 eV. The precursor's carbon has no sink in the model's main runs, so any that stays shuts the face, and limits the growth by assumption. A lack of deposition by the precursor alone, or a window's upper end, is therefore no sign that it's stable. In the other limit, if its carbon can also become graphite with no barrier, which may be too easy, the precursor alone first goes on depositing at 50 °C in rev-vdW-DF2. Only bare C atoms and chains become graphite, so any other fragments can jam the face, and delay that by over 100 K. Near or below the simulated amounts of O*, DFT's layers rebuild the face or react, so their saturation is unsure, and a real face may go on reacting.", "rev-vdW-DF2": 323.0, "r²SCAN+rVV10": 323.0, "optB88-vdW": 323.0}, {"member": "Cu(hfac)(vtms)", "note": "No temperature can be given in rev-vdW-DF2, r²SCAN+rVV10, optB88-vdW and RPBE. The precursor's carbon has no sink in the model's main runs, so any that stays shuts the face, and limits the growth by assumption. A lack of deposition by the precursor alone, or a window's upper end, is therefore no sign that it's stable. In the other limit, if its carbon can also become graphite with no barrier, which may be too easy, the precursor alone still stops up to 650 °C in rev-vdW-DF2. Other residues, or fragments that don't reach bare C, can still shut the face, so that is no sign of stability either. Near or below the simulated amounts of O*, DFT's layers rebuild the face or react, so their saturation is unsure, and a real face may go on reacting."}, {"member": "Cu(hfac)2", "note": "No temperature can be given in rev-vdW-DF2, r²SCAN+rVV10, optB88-vdW and RPBE. As the precursor lands, a ligand already lets go of much of its hold on the metal, so its binding includes that, and its first barriers aren't those of the whole molecule. Whether a search finds such a form is partly chance, and can make similar precursors' binding differ by over 2 eV. The precursor's carbon has no sink in the model's main runs, so any that stays shuts the face, and limits the growth by assumption. A lack of deposition by the precursor alone, or a window's upper end, is therefore no sign that it's stable. In the other limit, if its carbon can also become graphite with no barrier, which may be too easy, the precursor alone still stops up to 650 °C in rev-vdW-DF2. Other residues, or fragments that don't reach bare C, can still shut the face, so that is no sign of stability either. Near or below the simulated amounts of O*, DFT's layers rebuild the face or react, so their saturation is unsure, and a real face may go on reacting."}, {"member": "[Cu(Me-amd)]2", "note": "As the precursor lands, a ligand already lets go of much of its hold on the metal, so its binding includes that, and its first barriers aren't those of the whole molecule. Whether a search finds such a form is partly chance, and can make similar precursors' binding differ by over 2 eV. The precursor's carbon has no sink in the model's main runs, so any that stays shuts the face, and limits the growth by assumption. A lack of deposition by the precursor alone, or a window's upper end, is therefore no sign that it's stable. In the other limit, if its carbon can also become graphite with no barrier, which may be too easy, the precursor alone first goes on depositing at 125 °C in rev-vdW-DF2. Only bare C atoms and chains become graphite, so any other fragments can jam the face, and delay that by over 100 K.", "rev-vdW-DF2": 398.0, "r²SCAN+rVV10": 348.0, "optB88-vdW": 398.0, "RPBE": 698.0}, {"member": "[Cu(iPr-amd)]2", "note": "No temperature can be given in RPBE. Perhaps lower in rev-vdW-DF2, r²SCAN+rVV10 and optB88-vdW. As the precursor lands, a ligand already lets go of much of its hold on the metal, so its binding includes that, and its first barriers aren't those of the whole molecule. Whether a search finds such a form is partly chance, and can make similar precursors' binding differ by over 2 eV. The precursor's carbon has no sink in the model's main runs, so any that stays shuts the face, and limits the growth by assumption. A lack of deposition by the precursor alone, or a window's upper end, is therefore no sign that it's stable. In the other limit, if its carbon can also become graphite with no barrier, which may be too easy, the precursor alone first goes on depositing at 50 °C in rev-vdW-DF2. Only bare C atoms and chains become graphite, so any other fragments can jam the face, and delay that by over 100 K.", "rev-vdW-DF2": 323.0, "r²SCAN+rVV10": 323.0, "optB88-vdW": 323.0}], "agreement": {"margin": 25.0, "all methods but RPBE": {"on_each_member's_sign": {"agree": 6, "disagree": 0}, "on_each_pair's_order": {"agree": 5, "disagree": 0, "too_close_to_tell": 10}}, "all methods": {"on_each_member's_sign": {"agree": 6, "disagree": 0}, "on_each_pair's_order": {"agree": 5, "disagree": 0, "too_close_to_tell": 10}}, "r²SCAN+rVV10 against rev-vdW-DF2": {"on_each_member's_sign": {"agree": 6, "disagree": 0}, "on_each_pair's_order": {"agree": 5, "disagree": 0, "too_close_to_tell": 10}, "mean_difference": -8.33, "mean_absolute_difference_as_percent_of_the_mean_size": 1.9, "mean_absolute_difference_in_changes_between_members_as_percent_of_their_mean_size": 7.8}, "optB88-vdW against rev-vdW-DF2": {"on_each_member's_sign": {"agree": 6, "disagree": 0}, "on_each_pair's_order": {"agree": 9, "disagree": 0, "too_close_to_tell": 6}, "mean_difference": 0.0, "mean_absolute_difference_as_percent_of_the_mean_size": 0.0, "mean_absolute_difference_in_changes_between_members_as_percent_of_their_mean_size": 0.0}}}, {"quantity": "the lowest temperature at which one dose of the precursor by itself leaves a C atom a nm² in broken ligands, in K", "methods_and_checks": ["Our own mean-field simulations of thermal ALD on one face of the film, every 25 °C from 50 to 650 °C, with rate constants from plane-wave DFT: rev-vdW-DF2's structures and vibrations, and each functional's single points. Doses are 10 Pa of the precursor for 2 s and 100 Pa of each co-reactant for 10 s. optB88-vdW is close kin to rev-vdW-DF2, and RPBE has no dispersion, which can give a molecule a false barrier to landing. The model has only the film's own surface and buries free carbon only where a quantity says so, so it can miss the decomposition that ends a real window. It assumes that by-products never return, so that an uphill cycle can run, that a dose of Si or B limits itself, and that just one layer of a compound film can react in a cycle, and mixes freely. It also assumes that H and a co-reactant's own species don't crowd the precursor's, though in DFT's layers they do. Many windows rest on that, so a note gives rev-vdW-DF2's value with shared crowding where it differs. Each cycle has its own list of steps, whose choice can change a carbon-bearing precursor's growth hundreds of times, and decide whether there is any. A full layer can jam, since a step's products need their whole size in it, which can give a false lack of growth. Growth can be very sensitive to those sizes: making one residue 7% smaller cut one cycle's a hundredfold, and giving fragments that differ only in H their own sizes, in place of one, moved some onsets by over 200 K, in several functionals alike. Growth counts as the film's where it's near its composition, the precursor doesn't go on depositing with its residues, and no one foreign solid stays favoured, with over one atom a nm² of its foreign elements on the face, through all the doses (in unlimited growth, the precursor's) of the last cycle, or of most of the last ones where they swing. One usually is after some dose, so a real film may be impure. Growth doesn't count as self-limited where a longer dose of the precursor, or of a co-reactant with Al or Zn, was found to raise the deposit steeply, to several layers. All four functionals put every checked deposition from a halide, a carbonyl or RuO4 too far uphill, by about half of its enthalpy's mean size, so a lack of growth, or etching, may be false even where they agree. This model missed our pass mark against published processes (70% of each outcome right, and temperatures within 50 K, better than guessing their median and 75% in order). So did an earlier version, whose cases guided its changes. It ran at its own doses, on flat faces, and is fitted to no case, but wasn't built blind to any. Growth counted, self-limited or not, at any temperature that the paper tried, unless one foreign solid stayed favoured. The figures are rev-vdW-DF2's. Its new cases are too few for a pass. Of 6 processes that grew the metal, it grew it in 3, but all of those are just old cases with one more dose. In 6 that grew an oxide or a nitride, it grew no metal, but nothing else either. For 7 precursors, its temperatures of decomposition were a mean 219 K from the published ones (42% of the absolute temperature; +162 K with its sign), or 120 K (23%; +40 K) if their carbon can become graphite, against 85 K for guessing their median. Many of the published ones are only upper bounds, and one is disputed. On the old cases, which are no test of the changes, it grew the metal in 19 of the 24 that did (RPBE in 4, and rev-vdW-DF2 in 2 if every adsorbate crowds every other), and wrongly in 3 of the 11 that didn't. It was off by 78 K (16%; +58 K) in 18 lowest reported temperatures of growth, against 47 K for guessing, and by 267 K (50%; +255 K) in 8 of decomposition, or 126 K (24%; +37 K) with graphite, against 86 K. Temperatures outside 50 to 650 °C count as those ends, and without graphite 9 of the 15 precursors didn't decompose below 650 °C. Most of the processes that grew the metal burn the ligands of Ru, Rh or Ir, and none confirms the model's growth from a chloride, or of a silicide or an aluminide. The model also missed our pass mark on published processes for Co, Cu, Ni, Pt, W and four nitrides, with no silicide or aluminide among them. They were listed beforehand, but the model was then changed after runs on closely related cycles, and a few weren't calculated. In rev-vdW-DF2 it grew the metal in 13 of 15 that did (7 if every adsorbate crowds every other, and 4 in RPBE), though two of those were only a Cu precursor's own decomposition. The count stayed at 13 until more of nitrogen's steps were added, which made it 14, but that came after these results had been seen, so the gain is no test. It grew the metal in just 2 of 12 more that had been set aside as poorer tests. It grew a conducting nitride in 2 of 10 that did, and only from 450 °C. Of 28 that gave an oxide, another nitride or nothing, it wrongly grew the conductor in 11 (4 with that crowding), and nothing in 14. With O₂ or O₃ as the only co-reactant, all 12 processes of Co, Cu, Ni and W really gave oxides, but it gave the metal in 7. It was off by a mean 122 K (23% of the absolute temperature; +89 K with its sign) in 11 lowest reported temperatures of growth, most of all on the nitrides, against 79 K for guessing their median. In 11 temperatures of decomposition, many only bounds and none on Cu or Ni, it was off by 264 K (51%; +264 K), or 135 K (26%; +84 K) with graphite, against 66 K. Those figures count as 650 °C the 2 that didn't grow below that, and the 7 that didn't decompose (1 with graphite)."], "members": [{"member": "Cu(P(CH3)3)(acac)", "note": "None up to 923 K in RPBE. Perhaps lower in r²SCAN+rVV10. At 200 °C in r²SCAN+rVV10 the deposit rises in step with the precursor's dose, though the precursor alone deposits almost nothing. That run has only the shared steps, and may crowd the precursor's own O, N or Si differently, so either result may be false. The precursor's carbon has no sink in the model's main runs, so any that stays shuts the face, and limits the growth by assumption. A lack of deposition by the precursor alone, or a window's upper end, is therefore no sign that it's stable. In the other limit, if its carbon can also become graphite with no barrier, which may be too easy, the precursor alone first goes on depositing at 50 °C in rev-vdW-DF2. Only bare C atoms and chains become graphite, so any other fragments can jam the face, and delay that by over 100 K. Near or below the simulated amounts of O*, DFT's layers rebuild the face or react, so their saturation is unsure, and a real face may go on reacting.", "rev-vdW-DF2": 398.0, "r²SCAN+rVV10": 323.0, "optB88-vdW": 448.0}, {"member": "Cu(P(CH3)3)Cp", "note": "None up to 923 K in RPBE. With shared crowding, 623 K. As the precursor lands, a ligand already lets go of much of its hold on the metal, so its binding includes that, and its first barriers aren't those of the whole molecule. Whether a search finds such a form is partly chance, and can make similar precursors' binding differ by over 2 eV. The precursor's carbon has no sink in the model's main runs, so any that stays shuts the face, and limits the growth by assumption. A lack of deposition by the precursor alone, or a window's upper end, is therefore no sign that it's stable. In the other limit, if its carbon can also become graphite with no barrier, which may be too easy, the precursor alone first goes on depositing at 400 °C in rev-vdW-DF2. Only bare C atoms and chains become graphite, so any other fragments can jam the face, and delay that by over 100 K.", "rev-vdW-DF2": 598.0, "r²SCAN+rVV10": 598.0, "optB88-vdW": 623.0}, {"member": "Cu(acac)2", "note": "None up to 923 K in RPBE. Perhaps lower in r²SCAN+rVV10. At 275 to 325 °C in rev-vdW-DF2; 300 to 350 °C in r²SCAN+rVV10; 325 to 350 °C in optB88-vdW the deposit rises in step with the precursor's dose, though the precursor alone deposits almost nothing. That run has only the shared steps, and may crowd the precursor's own O, N or Si differently, so either result may be false. As the precursor lands, a ligand already lets go of much of its hold on the metal, so its binding includes that, and its first barriers aren't those of the whole molecule. Whether a search finds such a form is partly chance, and can make similar precursors' binding differ by over 2 eV. The precursor's carbon has no sink in the model's main runs, so any that stays shuts the face, and limits the growth by assumption. A lack of deposition by the precursor alone, or a window's upper end, is therefore no sign that it's stable. In the other limit, if its carbon can also become graphite with no barrier, which may be too easy, the precursor alone first goes on depositing at 450 °C in rev-vdW-DF2. Only bare C atoms and chains become graphite, so any other fragments can jam the face, and delay that by over 100 K. Near or below the simulated amounts of O*, DFT's layers rebuild the face or react, so their saturation is unsure, and a real face may go on reacting.", "rev-vdW-DF2": 398.0, "r²SCAN+rVV10": 323.0, "optB88-vdW": 448.0}, {"member": "Cu(dmap)2", "note": "None up to 923 K in rev-vdW-DF2, optB88-vdW and RPBE. Published ALD with this precursor runs at 80 to 175 °C, so any deposition by itself there, and the unlimited growth that follows from it, are probably false. As the precursor lands, a ligand already lets go of much of its hold on the metal, so its binding includes that, and its first barriers aren't those of the whole molecule. Whether a search finds such a form is partly chance, and can make similar precursors' binding differ by over 2 eV. The precursor's carbon has no sink in the model's main runs, so any that stays shuts the face, and limits the growth by assumption. A lack of deposition by the precursor alone, or a window's upper end, is therefore no sign that it's stable. In the other limit, if its carbon can also become graphite with no barrier, which may be too easy, the precursor alone first goes on depositing at 50 °C in rev-vdW-DF2. Only bare C atoms and chains become graphite, so any other fragments can jam the face, and delay that by over 100 K. Near or below the simulated amounts of O*, DFT's layers rebuild the face or react, so their saturation is unsure, and a real face may go on reacting.", "r²SCAN+rVV10": 698.0}, {"member": "Cu(hfac)(cod)", "note": "None up to 923 K in RPBE. As the precursor lands, a ligand already lets go of much of its hold on the metal, so its binding includes that, and its first barriers aren't those of the whole molecule. Whether a search finds such a form is partly chance, and can make similar precursors' binding differ by over 2 eV. The precursor's carbon has no sink in the model's main runs, so any that stays shuts the face, and limits the growth by assumption. A lack of deposition by the precursor alone, or a window's upper end, is therefore no sign that it's stable. In the other limit, if its carbon can also become graphite with no barrier, which may be too easy, the precursor alone first goes on depositing at 50 °C in rev-vdW-DF2. Only bare C atoms and chains become graphite, so any other fragments can jam the face, and delay that by over 100 K. Near or below the simulated amounts of O*, DFT's layers rebuild the face or react, so their saturation is unsure, and a real face may go on reacting.", "rev-vdW-DF2": 373.0, "r²SCAN+rVV10": 348.0, "optB88-vdW": 398.0}, {"member": "Cu(hfac)(vtms)", "note": "None up to 923 K in RPBE. The precursor's carbon has no sink in the model's main runs, so any that stays shuts the face, and limits the growth by assumption. A lack of deposition by the precursor alone, or a window's upper end, is therefore no sign that it's stable. In the other limit, if its carbon can also become graphite with no barrier, which may be too easy, the precursor alone still stops up to 650 °C in rev-vdW-DF2. Other residues, or fragments that don't reach bare C, can still shut the face, so that is no sign of stability either. Near or below the simulated amounts of O*, DFT's layers rebuild the face or react, so their saturation is unsure, and a real face may go on reacting.", "rev-vdW-DF2": 373.0, "r²SCAN+rVV10": 348.0, "optB88-vdW": 398.0}, {"member": "Cu(hfac)2", "note": "None up to 923 K in RPBE. As the precursor lands, a ligand already lets go of much of its hold on the metal, so its binding includes that, and its first barriers aren't those of the whole molecule. Whether a search finds such a form is partly chance, and can make similar precursors' binding differ by over 2 eV. The precursor's carbon has no sink in the model's main runs, so any that stays shuts the face, and limits the growth by assumption. A lack of deposition by the precursor alone, or a window's upper end, is therefore no sign that it's stable. In the other limit, if its carbon can also become graphite with no barrier, which may be too easy, the precursor alone still stops up to 650 °C in rev-vdW-DF2. Other residues, or fragments that don't reach bare C, can still shut the face, so that is no sign of stability either. Near or below the simulated amounts of O*, DFT's layers rebuild the face or react, so their saturation is unsure, and a real face may go on reacting.", "rev-vdW-DF2": 373.0, "r²SCAN+rVV10": 373.0, "optB88-vdW": 398.0}, {"member": "[Cu(Me-amd)]2", "note": "None up to 923 K in RPBE. As the precursor lands, a ligand already lets go of much of its hold on the metal, so its binding includes that, and its first barriers aren't those of the whole molecule. Whether a search finds such a form is partly chance, and can make similar precursors' binding differ by over 2 eV. The precursor's carbon has no sink in the model's main runs, so any that stays shuts the face, and limits the growth by assumption. A lack of deposition by the precursor alone, or a window's upper end, is therefore no sign that it's stable. In the other limit, if its carbon can also become graphite with no barrier, which may be too easy, the precursor alone first goes on depositing at 125 °C in rev-vdW-DF2. Only bare C atoms and chains become graphite, so any other fragments can jam the face, and delay that by over 100 K.", "rev-vdW-DF2": 398.0, "r²SCAN+rVV10": 423.0, "optB88-vdW": 698.0}, {"member": "[Cu(iPr-amd)]2", "note": "Perhaps lower in rev-vdW-DF2 and r²SCAN+rVV10. As the precursor lands, a ligand already lets go of much of its hold on the metal, so its binding includes that, and its first barriers aren't those of the whole molecule. Whether a search finds such a form is partly chance, and can make similar precursors' binding differ by over 2 eV. The precursor's carbon has no sink in the model's main runs, so any that stays shuts the face, and limits the growth by assumption. A lack of deposition by the precursor alone, or a window's upper end, is therefore no sign that it's stable. In the other limit, if its carbon can also become graphite with no barrier, which may be too easy, the precursor alone first goes on depositing at 50 °C in rev-vdW-DF2. Only bare C atoms and chains become graphite, so any other fragments can jam the face, and delay that by over 100 K.", "rev-vdW-DF2": 323.0, "r²SCAN+rVV10": 323.0, "optB88-vdW": 348.0, "RPBE": 723.0}], "agreement": {"margin": 25.0, "all methods but RPBE": {"on_each_member's_sign": {"agree": 8, "disagree": 0}, "on_each_pair's_order": {"agree": 8, "disagree": 3, "too_close_to_tell": 17}}, "all methods": {"on_each_member's_sign": {"agree": 8, "disagree": 0}, "on_each_pair's_order": {"agree": 8, "disagree": 3, "too_close_to_tell": 17}}, "rev-vdW-DF2 against r²SCAN+rVV10": {"on_each_member's_sign": {"agree": 8, "disagree": 0}, "on_each_pair's_order": {"agree": 9, "disagree": 0, "too_close_to_tell": 19}, "mean_difference": 21.9, "mean_absolute_difference_as_percent_of_the_mean_size": 7.4, "mean_absolute_difference_in_changes_between_members_as_percent_of_their_mean_size": 45.6}, "optB88-vdW against r²SCAN+rVV10": {"on_each_member's_sign": {"agree": 8, "disagree": 0}, "on_each_pair's_order": {"agree": 13, "disagree": 3, "too_close_to_tell": 12}, "mean_difference": 87.5, "mean_absolute_difference_as_percent_of_the_mean_size": 22.9, "mean_absolute_difference_in_changes_between_members_as_percent_of_their_mean_size": 99.0}}}, {"quantity": "the lowest temperature at which the precursor by itself goes on depositing if its carbon can also become graphite with no barrier, in K", "methods_and_checks": ["Our own mean-field simulations of thermal ALD on one face of the film, every 25 °C from 50 to 650 °C, with rate constants from plane-wave DFT: rev-vdW-DF2's structures and vibrations, and each functional's single points. Doses are 10 Pa of the precursor for 2 s and 100 Pa of each co-reactant for 10 s. optB88-vdW is close kin to rev-vdW-DF2, and RPBE has no dispersion, which can give a molecule a false barrier to landing. The model has only the film's own surface and buries free carbon only where a quantity says so, so it can miss the decomposition that ends a real window. It assumes that by-products never return, so that an uphill cycle can run, that a dose of Si or B limits itself, and that just one layer of a compound film can react in a cycle, and mixes freely. It also assumes that H and a co-reactant's own species don't crowd the precursor's, though in DFT's layers they do. Many windows rest on that, so a note gives rev-vdW-DF2's value with shared crowding where it differs. Each cycle has its own list of steps, whose choice can change a carbon-bearing precursor's growth hundreds of times, and decide whether there is any. A full layer can jam, since a step's products need their whole size in it, which can give a false lack of growth. Growth can be very sensitive to those sizes: making one residue 7% smaller cut one cycle's a hundredfold, and giving fragments that differ only in H their own sizes, in place of one, moved some onsets by over 200 K, in several functionals alike. Growth counts as the film's where it's near its composition, the precursor doesn't go on depositing with its residues, and no one foreign solid stays favoured, with over one atom a nm² of its foreign elements on the face, through all the doses (in unlimited growth, the precursor's) of the last cycle, or of most of the last ones where they swing. One usually is after some dose, so a real film may be impure. Growth doesn't count as self-limited where a longer dose of the precursor, or of a co-reactant with Al or Zn, was found to raise the deposit steeply, to several layers. All four functionals put every checked deposition from a halide, a carbonyl or RuO4 too far uphill, by about half of its enthalpy's mean size, so a lack of growth, or etching, may be false even where they agree. This model missed our pass mark against published processes (70% of each outcome right, and temperatures within 50 K, better than guessing their median and 75% in order). So did an earlier version, whose cases guided its changes. It ran at its own doses, on flat faces, and is fitted to no case, but wasn't built blind to any. Growth counted, self-limited or not, at any temperature that the paper tried, unless one foreign solid stayed favoured. The figures are rev-vdW-DF2's. Its new cases are too few for a pass. Of 6 processes that grew the metal, it grew it in 3, but all of those are just old cases with one more dose. In 6 that grew an oxide or a nitride, it grew no metal, but nothing else either. For 7 precursors, its temperatures of decomposition were a mean 219 K from the published ones (42% of the absolute temperature; +162 K with its sign), or 120 K (23%; +40 K) if their carbon can become graphite, against 85 K for guessing their median. Many of the published ones are only upper bounds, and one is disputed. On the old cases, which are no test of the changes, it grew the metal in 19 of the 24 that did (RPBE in 4, and rev-vdW-DF2 in 2 if every adsorbate crowds every other), and wrongly in 3 of the 11 that didn't. It was off by 78 K (16%; +58 K) in 18 lowest reported temperatures of growth, against 47 K for guessing, and by 267 K (50%; +255 K) in 8 of decomposition, or 126 K (24%; +37 K) with graphite, against 86 K. Temperatures outside 50 to 650 °C count as those ends, and without graphite 9 of the 15 precursors didn't decompose below 650 °C. Most of the processes that grew the metal burn the ligands of Ru, Rh or Ir, and none confirms the model's growth from a chloride, or of a silicide or an aluminide. The model also missed our pass mark on published processes for Co, Cu, Ni, Pt, W and four nitrides, with no silicide or aluminide among them. They were listed beforehand, but the model was then changed after runs on closely related cycles, and a few weren't calculated. In rev-vdW-DF2 it grew the metal in 13 of 15 that did (7 if every adsorbate crowds every other, and 4 in RPBE), though two of those were only a Cu precursor's own decomposition. The count stayed at 13 until more of nitrogen's steps were added, which made it 14, but that came after these results had been seen, so the gain is no test. It grew the metal in just 2 of 12 more that had been set aside as poorer tests. It grew a conducting nitride in 2 of 10 that did, and only from 450 °C. Of 28 that gave an oxide, another nitride or nothing, it wrongly grew the conductor in 11 (4 with that crowding), and nothing in 14. With O₂ or O₃ as the only co-reactant, all 12 processes of Co, Cu, Ni and W really gave oxides, but it gave the metal in 7. It was off by a mean 122 K (23% of the absolute temperature; +89 K with its sign) in 11 lowest reported temperatures of growth, most of all on the nitrides, against 79 K for guessing their median. In 11 temperatures of decomposition, many only bounds and none on Cu or Ni, it was off by 264 K (51%; +264 K), or 135 K (26%; +84 K) with graphite, against 66 K. Those figures count as 650 °C the 2 that didn't grow below that, and the 7 that didn't decompose (1 with graphite)."], "members": [{"member": "Cu(P(CH3)3)(acac)", "note": "No temperature can be given in RPBE. Perhaps lower in rev-vdW-DF2, r²SCAN+rVV10 and optB88-vdW. At 200 °C in r²SCAN+rVV10 the deposit rises in step with the precursor's dose, though the precursor alone deposits almost nothing. That run has only the shared steps, and may crowd the precursor's own O, N or Si differently, so either result may be false. The precursor's carbon has no sink in the model's main runs, so any that stays shuts the face, and limits the growth by assumption. A lack of deposition by the precursor alone, or a window's upper end, is therefore no sign that it's stable. In the other limit, if its carbon can also become graphite with no barrier, which may be too easy, the precursor alone first goes on depositing at 50 °C in rev-vdW-DF2. Only bare C atoms and chains become graphite, so any other fragments can jam the face, and delay that by over 100 K. Near or below the simulated amounts of O*, DFT's layers rebuild the face or react, so their saturation is unsure, and a real face may go on reacting.", "rev-vdW-DF2": 323.0, "r²SCAN+rVV10": 323.0, "optB88-vdW": 323.0}, {"member": "Cu(P(CH3)3)Cp", "note": "No temperature can be given in RPBE. With shared crowding, 698 K. As the precursor lands, a ligand already lets go of much of its hold on the metal, so its binding includes that, and its first barriers aren't those of the whole molecule. Whether a search finds such a form is partly chance, and can make similar precursors' binding differ by over 2 eV. The precursor's carbon has no sink in the model's main runs, so any that stays shuts the face, and limits the growth by assumption. A lack of deposition by the precursor alone, or a window's upper end, is therefore no sign that it's stable. In the other limit, if its carbon can also become graphite with no barrier, which may be too easy, the precursor alone first goes on depositing at 400 °C in rev-vdW-DF2. Only bare C atoms and chains become graphite, so any other fragments can jam the face, and delay that by over 100 K.", "rev-vdW-DF2": 673.0, "r²SCAN+rVV10": 673.0, "optB88-vdW": 673.0}, {"member": "Cu(acac)2", "note": "No temperature can be given in RPBE. With shared crowding, 748 K. At 275 to 325 °C in rev-vdW-DF2; 300 to 350 °C in r²SCAN+rVV10; 325 to 350 °C in optB88-vdW the deposit rises in step with the precursor's dose, though the precursor alone deposits almost nothing. That run has only the shared steps, and may crowd the precursor's own O, N or Si differently, so either result may be false. As the precursor lands, a ligand already lets go of much of its hold on the metal, so its binding includes that, and its first barriers aren't those of the whole molecule. Whether a search finds such a form is partly chance, and can make similar precursors' binding differ by over 2 eV. The precursor's carbon has no sink in the model's main runs, so any that stays shuts the face, and limits the growth by assumption. A lack of deposition by the precursor alone, or a window's upper end, is therefore no sign that it's stable. In the other limit, if its carbon can also become graphite with no barrier, which may be too easy, the precursor alone first goes on depositing at 450 °C in rev-vdW-DF2. Only bare C atoms and chains become graphite, so any other fragments can jam the face, and delay that by over 100 K. Near or below the simulated amounts of O*, DFT's layers rebuild the face or react, so their saturation is unsure, and a real face may go on reacting.", "rev-vdW-DF2": 723.0, "r²SCAN+rVV10": 723.0, "optB88-vdW": 723.0}, {"member": "Cu(dmap)2", "note": "No temperature can be given in RPBE. Perhaps lower in rev-vdW-DF2, r²SCAN+rVV10 and optB88-vdW. Published ALD with this precursor runs at 80 to 175 °C, so any deposition by itself there, and the unlimited growth that follows from it, are probably false. As the precursor lands, a ligand already lets go of much of its hold on the metal, so its binding includes that, and its first barriers aren't those of the whole molecule. Whether a search finds such a form is partly chance, and can make similar precursors' binding differ by over 2 eV. The precursor's carbon has no sink in the model's main runs, so any that stays shuts the face, and limits the growth by assumption. A lack of deposition by the precursor alone, or a window's upper end, is therefore no sign that it's stable. In the other limit, if its carbon can also become graphite with no barrier, which may be too easy, the precursor alone first goes on depositing at 50 °C in rev-vdW-DF2. Only bare C atoms and chains become graphite, so any other fragments can jam the face, and delay that by over 100 K. Near or below the simulated amounts of O*, DFT's layers rebuild the face or react, so their saturation is unsure, and a real face may go on reacting.", "rev-vdW-DF2": 323.0, "r²SCAN+rVV10": 323.0, "optB88-vdW": 323.0}, {"member": "Cu(hfac)(cod)", "note": "No temperature can be given in RPBE. Perhaps lower in rev-vdW-DF2, r²SCAN+rVV10 and optB88-vdW. As the precursor lands, a ligand already lets go of much of its hold on the metal, so its binding includes that, and its first barriers aren't those of the whole molecule. Whether a search finds such a form is partly chance, and can make similar precursors' binding differ by over 2 eV. The precursor's carbon has no sink in the model's main runs, so any that stays shuts the face, and limits the growth by assumption. A lack of deposition by the precursor alone, or a window's upper end, is therefore no sign that it's stable. In the other limit, if its carbon can also become graphite with no barrier, which may be too easy, the precursor alone first goes on depositing at 50 °C in rev-vdW-DF2. Only bare C atoms and chains become graphite, so any other fragments can jam the face, and delay that by over 100 K. Near or below the simulated amounts of O*, DFT's layers rebuild the face or react, so their saturation is unsure, and a real face may go on reacting.", "rev-vdW-DF2": 323.0, "r²SCAN+rVV10": 323.0, "optB88-vdW": 323.0}, {"member": "Cu(hfac)(vtms)", "note": "No temperature can be given in rev-vdW-DF2, r²SCAN+rVV10, optB88-vdW and RPBE. The precursor's carbon has no sink in the model's main runs, so any that stays shuts the face, and limits the growth by assumption. A lack of deposition by the precursor alone, or a window's upper end, is therefore no sign that it's stable. In the other limit, if its carbon can also become graphite with no barrier, which may be too easy, the precursor alone still stops up to 650 °C in rev-vdW-DF2. Other residues, or fragments that don't reach bare C, can still shut the face, so that is no sign of stability either. Near or below the simulated amounts of O*, DFT's layers rebuild the face or react, so their saturation is unsure, and a real face may go on reacting."}, {"member": "Cu(hfac)2", "note": "No temperature can be given in rev-vdW-DF2, r²SCAN+rVV10, optB88-vdW and RPBE. As the precursor lands, a ligand already lets go of much of its hold on the metal, so its binding includes that, and its first barriers aren't those of the whole molecule. Whether a search finds such a form is partly chance, and can make similar precursors' binding differ by over 2 eV. The precursor's carbon has no sink in the model's main runs, so any that stays shuts the face, and limits the growth by assumption. A lack of deposition by the precursor alone, or a window's upper end, is therefore no sign that it's stable. In the other limit, if its carbon can also become graphite with no barrier, which may be too easy, the precursor alone still stops up to 650 °C in rev-vdW-DF2. Other residues, or fragments that don't reach bare C, can still shut the face, so that is no sign of stability either. Near or below the simulated amounts of O*, DFT's layers rebuild the face or react, so their saturation is unsure, and a real face may go on reacting."}, {"member": "[Cu(Me-amd)]2", "note": "As the precursor lands, a ligand already lets go of much of its hold on the metal, so its binding includes that, and its first barriers aren't those of the whole molecule. Whether a search finds such a form is partly chance, and can make similar precursors' binding differ by over 2 eV. The precursor's carbon has no sink in the model's main runs, so any that stays shuts the face, and limits the growth by assumption. A lack of deposition by the precursor alone, or a window's upper end, is therefore no sign that it's stable. In the other limit, if its carbon can also become graphite with no barrier, which may be too easy, the precursor alone first goes on depositing at 125 °C in rev-vdW-DF2. Only bare C atoms and chains become graphite, so any other fragments can jam the face, and delay that by over 100 K.", "rev-vdW-DF2": 398.0, "r²SCAN+rVV10": 348.0, "optB88-vdW": 398.0, "RPBE": 698.0}, {"member": "[Cu(iPr-amd)]2", "note": "No temperature can be given in RPBE. Perhaps lower in rev-vdW-DF2, r²SCAN+rVV10 and optB88-vdW. As the precursor lands, a ligand already lets go of much of its hold on the metal, so its binding includes that, and its first barriers aren't those of the whole molecule. Whether a search finds such a form is partly chance, and can make similar precursors' binding differ by over 2 eV. The precursor's carbon has no sink in the model's main runs, so any that stays shuts the face, and limits the growth by assumption. A lack of deposition by the precursor alone, or a window's upper end, is therefore no sign that it's stable. In the other limit, if its carbon can also become graphite with no barrier, which may be too easy, the precursor alone first goes on depositing at 50 °C in rev-vdW-DF2. Only bare C atoms and chains become graphite, so any other fragments can jam the face, and delay that by over 100 K.", "rev-vdW-DF2": 323.0, "r²SCAN+rVV10": 323.0, "optB88-vdW": 323.0}], "agreement": {"margin": 25.0, "all methods but RPBE": {"on_each_member's_sign": {"agree": 7, "disagree": 0}, "on_each_pair's_order": {"agree": 11, "disagree": 0, "too_close_to_tell": 10}}, "all methods": {"on_each_member's_sign": {"agree": 7, "disagree": 0}, "on_each_pair's_order": {"agree": 11, "disagree": 0, "too_close_to_tell": 10}}, "r²SCAN+rVV10 against rev-vdW-DF2": {"on_each_member's_sign": {"agree": 7, "disagree": 0}, "on_each_pair's_order": {"agree": 11, "disagree": 0, "too_close_to_tell": 10}, "mean_difference": -7.14, "mean_absolute_difference_as_percent_of_the_mean_size": 1.6, "mean_absolute_difference_in_changes_between_members_as_percent_of_their_mean_size": 7.6}, "optB88-vdW against rev-vdW-DF2": {"on_each_member's_sign": {"agree": 7, "disagree": 0}, "on_each_pair's_order": {"agree": 15, "disagree": 0, "too_close_to_tell": 6}, "mean_difference": 0.0, "mean_absolute_difference_as_percent_of_the_mean_size": 0.0, "mean_absolute_difference_in_changes_between_members_as_percent_of_their_mean_size": 0.0}}}, {"quantity": "the width of the film's window of self-limited growth up to 400 °C, in K (25 for each temperature in it)", "methods_and_checks": ["Our own mean-field simulations of thermal ALD on one face of the film, every 25 °C from 50 to 650 °C, with rate constants from plane-wave DFT: rev-vdW-DF2's structures and vibrations, and each functional's single points. Doses are 10 Pa of the precursor for 2 s and 100 Pa of each co-reactant for 10 s. optB88-vdW is close kin to rev-vdW-DF2, and RPBE has no dispersion, which can give a molecule a false barrier to landing. The model has only the film's own surface and buries free carbon only where a quantity says so, so it can miss the decomposition that ends a real window. It assumes that by-products never return, so that an uphill cycle can run, that a dose of Si or B limits itself, and that just one layer of a compound film can react in a cycle, and mixes freely. It also assumes that H and a co-reactant's own species don't crowd the precursor's, though in DFT's layers they do. Many windows rest on that, so a note gives rev-vdW-DF2's value with shared crowding where it differs. Each cycle has its own list of steps, whose choice can change a carbon-bearing precursor's growth hundreds of times, and decide whether there is any. A full layer can jam, since a step's products need their whole size in it, which can give a false lack of growth. Growth can be very sensitive to those sizes: making one residue 7% smaller cut one cycle's a hundredfold, and giving fragments that differ only in H their own sizes, in place of one, moved some onsets by over 200 K, in several functionals alike. Growth counts as the film's where it's near its composition, the precursor doesn't go on depositing with its residues, and no one foreign solid stays favoured, with over one atom a nm² of its foreign elements on the face, through all the doses (in unlimited growth, the precursor's) of the last cycle, or of most of the last ones where they swing. One usually is after some dose, so a real film may be impure. Growth doesn't count as self-limited where a longer dose of the precursor, or of a co-reactant with Al or Zn, was found to raise the deposit steeply, to several layers. All four functionals put every checked deposition from a halide, a carbonyl or RuO4 too far uphill, by about half of its enthalpy's mean size, so a lack of growth, or etching, may be false even where they agree. This model missed our pass mark against published processes (70% of each outcome right, and temperatures within 50 K, better than guessing their median and 75% in order). So did an earlier version, whose cases guided its changes. It ran at its own doses, on flat faces, and is fitted to no case, but wasn't built blind to any. Growth counted, self-limited or not, at any temperature that the paper tried, unless one foreign solid stayed favoured. The figures are rev-vdW-DF2's. Its new cases are too few for a pass. Of 6 processes that grew the metal, it grew it in 3, but all of those are just old cases with one more dose. In 6 that grew an oxide or a nitride, it grew no metal, but nothing else either. For 7 precursors, its temperatures of decomposition were a mean 219 K from the published ones (42% of the absolute temperature; +162 K with its sign), or 120 K (23%; +40 K) if their carbon can become graphite, against 85 K for guessing their median. Many of the published ones are only upper bounds, and one is disputed. On the old cases, which are no test of the changes, it grew the metal in 19 of the 24 that did (RPBE in 4, and rev-vdW-DF2 in 2 if every adsorbate crowds every other), and wrongly in 3 of the 11 that didn't. It was off by 78 K (16%; +58 K) in 18 lowest reported temperatures of growth, against 47 K for guessing, and by 267 K (50%; +255 K) in 8 of decomposition, or 126 K (24%; +37 K) with graphite, against 86 K. Temperatures outside 50 to 650 °C count as those ends, and without graphite 9 of the 15 precursors didn't decompose below 650 °C. Most of the processes that grew the metal burn the ligands of Ru, Rh or Ir, and none confirms the model's growth from a chloride, or of a silicide or an aluminide. The model also missed our pass mark on published processes for Co, Cu, Ni, Pt, W and four nitrides, with no silicide or aluminide among them. They were listed beforehand, but the model was then changed after runs on closely related cycles, and a few weren't calculated. In rev-vdW-DF2 it grew the metal in 13 of 15 that did (7 if every adsorbate crowds every other, and 4 in RPBE), though two of those were only a Cu precursor's own decomposition. The count stayed at 13 until more of nitrogen's steps were added, which made it 14, but that came after these results had been seen, so the gain is no test. It grew the metal in just 2 of 12 more that had been set aside as poorer tests. It grew a conducting nitride in 2 of 10 that did, and only from 450 °C. Of 28 that gave an oxide, another nitride or nothing, it wrongly grew the conductor in 11 (4 with that crowding), and nothing in 14. With O₂ or O₃ as the only co-reactant, all 12 processes of Co, Cu, Ni and W really gave oxides, but it gave the metal in 7. It was off by a mean 122 K (23% of the absolute temperature; +89 K with its sign) in 11 lowest reported temperatures of growth, most of all on the nitrides, against 79 K for guessing their median. In 11 temperatures of decomposition, many only bounds and none on Cu or Ni, it was off by 264 K (51%; +264 K), or 135 K (26%; +84 K) with graphite, against 66 K. Those figures count as 650 °C the 2 that didn't grow below that, and the 7 that didn't decompose (1 with graphite)."], "members": [{"member": "Cu(P(CH3)3)(acac)", "note": "With O2 or O3 alone, all 12 checked published processes of Co, Cu, Ni and W gave oxides, which can't grow in these cycles, so the growth of metallic Cu is probably false. At 200 °C in r²SCAN+rVV10 the deposit rises in step with the precursor's dose, though the precursor alone deposits almost nothing. That run has only the shared steps, and may crowd the precursor's own O, N or Si differently, so either result may be false. The precursor's carbon has no sink in the model's main runs, so any that stays shuts the face, and limits the growth by assumption. A lack of deposition by the precursor alone, or a window's upper end, is therefore no sign that it's stable. In the other limit, if its carbon can also become graphite with no barrier, which may be too easy, the precursor alone first goes on depositing at 50 °C in rev-vdW-DF2. Only bare C atoms and chains become graphite, so any other fragments can jam the face, and delay that by over 100 K. CuO leaves as fast as its vapour pressure in the model allows at 600 to 650 °C in RPBE. That rate is an upper bound, and the pressure can be several powers of ten off, so any etching, onset or end of growth there is unsure. Near or below the simulated amounts of O*, DFT's layers rebuild the face or react, so their saturation is unsure, and a real face may go on reacting.", "rev-vdW-DF2": 0.0, "r²SCAN+rVV10": 0.0, "optB88-vdW": 0.0, "RPBE": 0.0}, {"member": "Cu(P(CH3)3)Cp", "note": "With shared crowding, 0 K. At 300 °C rev-vdW-DF2 favours solid C after Cu(P(CH3)3)Cp, by 1.86 eV an atom; and CuO after O3, by 0.81 eV an atom. The model keeps such atoms on top, for another dose to remove, so a real film may be less pure, or that solid. With O2 or O3 alone, all 12 checked published processes of Co, Cu, Ni and W gave oxides, which can't grow in these cycles, so the growth of metallic Cu is probably false. As the precursor lands, a ligand already lets go of much of its hold on the metal, so its binding includes that, and its first barriers aren't those of the whole molecule. Whether a search finds such a form is partly chance, and can make similar precursors' binding differ by over 2 eV. The precursor's carbon has no sink in the model's main runs, so any that stays shuts the face, and limits the growth by assumption. A lack of deposition by the precursor alone, or a window's upper end, is therefore no sign that it's stable. In the other limit, if its carbon can also become graphite with no barrier, which may be too easy, the precursor alone first goes on depositing at 400 °C in rev-vdW-DF2. Only bare C atoms and chains become graphite, so any other fragments can jam the face, and delay that by over 100 K. CuO leaves as fast as its vapour pressure in the model allows at 600 to 650 °C in RPBE. That rate is an upper bound, and the pressure can be several powers of ten off, so any etching, onset or end of growth there is unsure. Near or below the simulated amounts of O*, DFT's layers rebuild the face or react, so their saturation is unsure, and a real face may go on reacting.", "rev-vdW-DF2": 225.0, "r²SCAN+rVV10": 200.0, "optB88-vdW": 175.0, "RPBE": 0.0}, {"member": "Cu(acac)2", "note": "With shared crowding, 25 K. At 200 °C rev-vdW-DF2 favours solid C after Cu(acac)2, by 1.34 eV an atom; and CuO after O3, by 0.89 eV an atom. The model keeps such atoms on top, for another dose to remove, so a real film may be less pure, or that solid. With O2 or O3 alone, all 12 checked published processes of Co, Cu, Ni and W gave oxides, which can't grow in these cycles, so the growth of metallic Cu is probably false. At 275 to 325 °C in rev-vdW-DF2; 300 to 350 °C in r²SCAN+rVV10; 325 to 350 °C in optB88-vdW the deposit rises in step with the precursor's dose, though the precursor alone deposits almost nothing. That run has only the shared steps, and may crowd the precursor's own O, N or Si differently, so either result may be false. As the precursor lands, a ligand already lets go of much of its hold on the metal, so its binding includes that, and its first barriers aren't those of the whole molecule. Whether a search finds such a form is partly chance, and can make similar precursors' binding differ by over 2 eV. The precursor's carbon has no sink in the model's main runs, so any that stays shuts the face, and limits the growth by assumption. A lack of deposition by the precursor alone, or a window's upper end, is therefore no sign that it's stable. In the other limit, if its carbon can also become graphite with no barrier, which may be too easy, the precursor alone first goes on depositing at 450 °C in rev-vdW-DF2. Only bare C atoms and chains become graphite, so any other fragments can jam the face, and delay that by over 100 K. CuO leaves as fast as its vapour pressure in the model allows at 600 to 650 °C in RPBE. That rate is an upper bound, and the pressure can be several powers of ten off, so any etching, onset or end of growth there is unsure. Near or below the simulated amounts of O*, DFT's layers rebuild the face or react, so their saturation is unsure, and a real face may go on reacting.", "rev-vdW-DF2": 200.0, "r²SCAN+rVV10": 175.0, "optB88-vdW": 275.0, "RPBE": 0.0}, {"member": "Cu(dmap)2", "note": "Published ALD with this precursor runs at 80 to 175 °C, so any deposition by itself there, and the unlimited growth that follows from it, are probably false. With O2 or O3 alone, all 12 checked published processes of Co, Cu, Ni and W gave oxides, which can't grow in these cycles, so the growth of metallic Cu is probably false. As the precursor lands, a ligand already lets go of much of its hold on the metal, so its binding includes that, and its first barriers aren't those of the whole molecule. Whether a search finds such a form is partly chance, and can make similar precursors' binding differ by over 2 eV. The precursor's carbon has no sink in the model's main runs, so any that stays shuts the face, and limits the growth by assumption. A lack of deposition by the precursor alone, or a window's upper end, is therefore no sign that it's stable. In the other limit, if its carbon can also become graphite with no barrier, which may be too easy, the precursor alone first goes on depositing at 50 °C in rev-vdW-DF2. Only bare C atoms and chains become graphite, so any other fragments can jam the face, and delay that by over 100 K. CuO leaves as fast as its vapour pressure in the model allows at 600 to 650 °C in RPBE. That rate is an upper bound, and the pressure can be several powers of ten off, so any etching, onset or end of growth there is unsure. Near or below the simulated amounts of O*, DFT's layers rebuild the face or react, so their saturation is unsure, and a real face may go on reacting.", "rev-vdW-DF2": 0.0, "r²SCAN+rVV10": 0.0, "optB88-vdW": 0.0, "RPBE": 0.0}, {"member": "Cu(hfac)(cod)", "note": "With O2 or O3 alone, all 12 checked published processes of Co, Cu, Ni and W gave oxides, which can't grow in these cycles, so the growth of metallic Cu is probably false. As the precursor lands, a ligand already lets go of much of its hold on the metal, so its binding includes that, and its first barriers aren't those of the whole molecule. Whether a search finds such a form is partly chance, and can make similar precursors' binding differ by over 2 eV. The precursor's carbon has no sink in the model's main runs, so any that stays shuts the face, and limits the growth by assumption. A lack of deposition by the precursor alone, or a window's upper end, is therefore no sign that it's stable. In the other limit, if its carbon can also become graphite with no barrier, which may be too easy, the precursor alone first goes on depositing at 50 °C in rev-vdW-DF2. Only bare C atoms and chains become graphite, so any other fragments can jam the face, and delay that by over 100 K. CuO leaves as fast as its vapour pressure in the model allows at 600 to 650 °C in RPBE. That rate is an upper bound, and the pressure can be several powers of ten off, so any etching, onset or end of growth there is unsure. Near or below the simulated amounts of O*, DFT's layers rebuild the face or react, so their saturation is unsure, and a real face may go on reacting.", "rev-vdW-DF2": 0.0, "r²SCAN+rVV10": 0.0, "optB88-vdW": 0.0, "RPBE": 0.0}, {"member": "Cu(hfac)(vtms)", "note": "With O2 or O3 alone, all 12 checked published processes of Co, Cu, Ni and W gave oxides, which can't grow in these cycles, so the growth of metallic Cu is probably false. The precursor's carbon has no sink in the model's main runs, so any that stays shuts the face, and limits the growth by assumption. A lack of deposition by the precursor alone, or a window's upper end, is therefore no sign that it's stable. In the other limit, if its carbon can also become graphite with no barrier, which may be too easy, the precursor alone still stops up to 650 °C in rev-vdW-DF2. Other residues, or fragments that don't reach bare C, can still shut the face, so that is no sign of stability either. CuO leaves as fast as its vapour pressure in the model allows at 600 to 650 °C in RPBE. That rate is an upper bound, and the pressure can be several powers of ten off, so any etching, onset or end of growth there is unsure. Near or below the simulated amounts of O*, DFT's layers rebuild the face or react, so their saturation is unsure, and a real face may go on reacting.", "rev-vdW-DF2": 0.0, "r²SCAN+rVV10": 0.0, "optB88-vdW": 0.0, "RPBE": 0.0}, {"member": "Cu(hfac)2", "note": "With O2 or O3 alone, all 12 checked published processes of Co, Cu, Ni and W gave oxides, which can't grow in these cycles, so the growth of metallic Cu is probably false. As the precursor lands, a ligand already lets go of much of its hold on the metal, so its binding includes that, and its first barriers aren't those of the whole molecule. Whether a search finds such a form is partly chance, and can make similar precursors' binding differ by over 2 eV. The precursor's carbon has no sink in the model's main runs, so any that stays shuts the face, and limits the growth by assumption. A lack of deposition by the precursor alone, or a window's upper end, is therefore no sign that it's stable. In the other limit, if its carbon can also become graphite with no barrier, which may be too easy, the precursor alone still stops up to 650 °C in rev-vdW-DF2. Other residues, or fragments that don't reach bare C, can still shut the face, so that is no sign of stability either. CuO leaves as fast as its vapour pressure in the model allows at 600 to 650 °C in RPBE. That rate is an upper bound, and the pressure can be several powers of ten off, so any etching, onset or end of growth there is unsure. Near or below the simulated amounts of O*, DFT's layers rebuild the face or react, so their saturation is unsure, and a real face may go on reacting.", "rev-vdW-DF2": 0.0, "r²SCAN+rVV10": 0.0, "optB88-vdW": 0.0, "RPBE": 0.0}, {"member": "[Cu(Me-amd)]2", "note": "With O2 or O3 alone, all 12 checked published processes of Co, Cu, Ni and W gave oxides, which can't grow in these cycles, so the growth of metallic Cu is probably false. As the precursor lands, a ligand already lets go of much of its hold on the metal, so its binding includes that, and its first barriers aren't those of the whole molecule. Whether a search finds such a form is partly chance, and can make similar precursors' binding differ by over 2 eV. The precursor's carbon has no sink in the model's main runs, so any that stays shuts the face, and limits the growth by assumption. A lack of deposition by the precursor alone, or a window's upper end, is therefore no sign that it's stable. In the other limit, if its carbon can also become graphite with no barrier, which may be too easy, the precursor alone first goes on depositing at 125 °C in rev-vdW-DF2. Only bare C atoms and chains become graphite, so any other fragments can jam the face, and delay that by over 100 K. CuO leaves as fast as its vapour pressure in the model allows at 600 to 650 °C in RPBE. That rate is an upper bound, and the pressure can be several powers of ten off, so any etching, onset or end of growth there is unsure. Near or below the simulated amounts of O*, DFT's layers rebuild the face or react, so their saturation is unsure, and a real face may go on reacting.", "rev-vdW-DF2": 0.0, "r²SCAN+rVV10": 0.0, "RPBE": 0.0}, {"member": "[Cu(iPr-amd)]2", "note": "With O2 or O3 alone, all 12 checked published processes of Co, Cu, Ni and W gave oxides, which can't grow in these cycles, so the growth of metallic Cu is probably false. As the precursor lands, a ligand already lets go of much of its hold on the metal, so its binding includes that, and its first barriers aren't those of the whole molecule. Whether a search finds such a form is partly chance, and can make similar precursors' binding differ by over 2 eV. The precursor's carbon has no sink in the model's main runs, so any that stays shuts the face, and limits the growth by assumption. A lack of deposition by the precursor alone, or a window's upper end, is therefore no sign that it's stable. In the other limit, if its carbon can also become graphite with no barrier, which may be too easy, the precursor alone first goes on depositing at 50 °C in rev-vdW-DF2. Only bare C atoms and chains become graphite, so any other fragments can jam the face, and delay that by over 100 K. CuO leaves as fast as its vapour pressure in the model allows at 600 to 650 °C in RPBE. That rate is an upper bound, and the pressure can be several powers of ten off, so any etching, onset or end of growth there is unsure. Near or below the simulated amounts of O*, DFT's layers rebuild the face or react, so their saturation is unsure, and a real face may go on reacting.", "rev-vdW-DF2": 0.0, "r²SCAN+rVV10": 0.0, "optB88-vdW": 0.0, "RPBE": 0.0}]}]}